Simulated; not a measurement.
{"subject": "Diffusion of Ti along the Σ3 (111)[1-10] symmetric tilt boundary of Cu (fcc)", "series": ["Solutes and the host's own atoms diffusing along the Σ3 (111)[1-10] symmetric tilt boundary of Cu (fcc), in which the moving element changes", "Diffusion of Ti along grain boundaries of Cu (fcc), in which the boundary changes", "Diffusion of Ti along the Σ3 (111)[1-10] symmetric tilt boundary of metals, in which the host changes"], "method": "Plane-wave PAW r²SCAN, at a cutoff of 450 eV, with no spin–orbit coupling, zero-point energy, tunnelling or entropy. The periodic cell has 144 sites and one defect, 8.8 Å from its images. Its size is fixed, as are the atoms at its second boundary, 12.4 Å away. The perfect crystal's cell has 108 sites, and meshes that are about as dense. A learned potential proposed the defect's forms and the hops between them, some of several atoms at once, within about 4.5 Å of the boundary. An optimiser of ours then relaxed on r²SCAN's forces the forms that might be lowest, and the forms and saddles of the lowest routes, aiming at 0.03 eV/Å, on 6 k-points and with a Gaussian smearing of 0.25 eV. Hops in which atoms pass from site to site in a ring round the cell were left out. Each relaxed hop was traced from end to end, in steps that move no atom by more than about 1 Å, so a short one may have no points but its ends and its top. No frequencies were calculated. Each energy is a single point on 35 k-points, with a search for lower electronic states, extrapolated from a smearing of 0.15 eV. There the program solves a few k-points and interpolates to the rest, and the search's trials take a coarser mesh. The other methods are such single points on r²SCAN's deciding structures, on 35 k-points, scaled to their own volume of Cu: PBEsol (360 eV, lengths × 0.9964) and RPBE (360 eV, lengths × 1.0269). Lengths, charges and moments are r²SCAN's. A route is a chain of hops that carries Ti on without end, at least partly along the named direction, and its migration barrier is its highest point over that defect's lowest form. A guest and its vacancy or extra atom travel together, within about half the cell's width, so routes on which they part are left out. Each activation energy counts from the lowest state in its own cell, so where the boundary binds the mover it can have a higher one than the crystal and still carry more. An activation energy adds the cost of forming that defect from the lowest state of Ti in the same cell, with the host's atoms taken from or given to the perfect crystal.", "known_errors": "In random cases without a gap, a second search, twice as hard and on another potential, changed the easiest direction's value by 0.03 eV on average (2% of the mean value), and by over 0.1 eV in 4 of 32, and the other direction's by 0.02 eV on average (1% of the mean value), and by over 0.1 eV in 3 of 32. In tests, mostly of metals' grain boundaries, a new search in a cell of about twice the area changed the easiest direction's value by 0.15 eV on average (8% of the mean value), and by over 0.1 eV in 7 of 12, and the other direction's by 0.13 eV on average (6% of the mean value), and by over 0.1 eV in 3 of 11. One ordered boundary or interface at 0 K isn't a real one, which is more disordered and has many routes.", "lab_check": "This sort missed its lab check, of activation energies in metals. Differences between guests in one metal were off by 0.41 eV, or 148% of their measured size. Differences between metals' self-diffusion were off by 0.50 eV, or 54% of their measured size. Most guests' measurements are of the triple product, which includes segregation, and were compared with the route's top over the guest in the perfect crystal. The median of three of our higher-energy boundaries stood for a polycrystal. Each was taken in its easiest direction, though a real polycrystal needs the harder ones too.", "clean_boundary": {"method": "r²SCAN", "crystal": "fcc", "sigma": 3, "disorientation_deg": 60.0, "energy_J_m2": 0.024, "excess_volume_A": -0.0, "work_of_separation_J_m2": 3.15, "roomiest_hole_radius_A": 1.79, "roomiest_hole_radius_in_the_bulk_A": 1.79, "repeat_in_coincidence_cells": 1, "found_by": "A search of 3,379 trials on interatomic potentials, ranked by the learned PET-MAD, varied the grains' slide, the boundary's number of atoms and its repeat, at the crystal's composition. r²SCAN relaxed the lowest candidates, and this is the lowest of those that ended soundly, or the simplest that ties with it."}, "in_the_perfect_crystal": [{"defect": "Ti on a site", "searched": {"PET-MAD": {"starts": 5, "forms": 1}, "r²SCAN": {"forms": 1}}, "forms": [{"form": "A", "Ti": {"neighbours_A": {"Cu": [2.57, 2.57, 2.57, 2.57, 2.57, 2.57, 2.57, 2.57, 2.57, 2.57, 2.57, 2.58]}, "next_atom_beyond_those_A": 3.57, "Voronoi_volume_A3": 12.0, "from_the_nearest_Cu_site_A": 0.0, "Bader_charge_e": 1.39, "moment_muB": 0.0}, "over_the_lowest_form_eV": {"r²SCAN": 0.0}}], "lowest_form_over_the_lowest_state_of_Ti_here_eV": {"r²SCAN": 0.0, "PBEsol": 0.0, "RPBE": 0.0}}, {"defect": "Ti in place of Cu, with one Cu vacancy", "searched": {"PET-MAD": {"starts": 20, "forms": 7, "paths": 17}, "r²SCAN": {"forms": 7, "paths": 2, "further_tops_looked_at": 5}}, "forms": [{"form": "A", "Ti": {"neighbours_A": {"Cu": [2.57, 2.57, 2.57, 2.57, 2.57, 2.57, 2.57, 2.57, 2.58, 2.58, 2.58, 2.58]}, "next_atom_beyond_those_A": 3.56, "Voronoi_volume_A3": 12.1, "from_the_nearest_Cu_site_A": 0.0, "Bader_charge_e": 1.39, "moment_muB": 0.0}, "emptiest_Cu_site_before_it_was_emptied": {"neighbours_A": {"Cu": [2.53, 2.53, 2.53, 2.53, 2.53, 2.53, 2.53, 2.53, 2.53, 2.53, 2.53, 2.53]}, "next_atom_beyond_those_A": 3.58, "Voronoi_volume_A3": 11.4}, "nearest_atom_to_that_site_now_A": 2.48, "Ti_to_that_A": 6.69, "over_the_lowest_form_eV": {"r²SCAN": 0.0}}, {"form": "B", "Ti": {"neighbours_A": {"Cu": [2.52, 2.53, 2.53, 2.53, 2.56, 2.56, 2.63, 2.63, 2.63, 2.63, 2.67]}, "next_atom_beyond_those_A": 3.39, "Voronoi_volume_A3": 13.3, "from_the_nearest_Cu_site_A": 0.17, "Bader_charge_e": 1.39, "moment_muB": 0.0}, "emptiest_Cu_site_before_it_was_emptied": {"neighbours_A": {"Cu": [2.53, 2.53, 2.53, 2.53, 2.53, 2.53, 2.53, 2.53, 2.53, 2.53, 2.53, 2.53]}, "next_atom_beyond_those_A": 3.58, "Voronoi_volume_A3": 11.4}, "nearest_atom_to_that_site_now_A": 2.36, "Ti_to_that_A": 2.36, "over_the_lowest_form_eV": {"r²SCAN": 0.01}}, {"form": "C", "Ti": {"neighbours_A": {"Cu": [2.57, 2.57, 2.57, 2.57, 2.57, 2.57, 2.57, 2.57, 2.57, 2.57, 2.58, 2.58]}, "next_atom_beyond_those_A": 3.56, "Voronoi_volume_A3": 12.0, "from_the_nearest_Cu_site_A": 0.0, "Bader_charge_e": 1.38, "moment_muB": 0.0}, "emptiest_Cu_site_before_it_was_emptied": {"neighbours_A": {"Cu": [2.53, 2.53, 2.53, 2.53, 2.53, 2.53, 2.53, 2.53, 2.53, 2.53, 2.53, 2.53]}, "next_atom_beyond_those_A": 3.58, "Voronoi_volume_A3": 11.4}, "nearest_atom_to_that_site_now_A": 2.49, "Ti_to_that_A": 5.65, "over_the_lowest_form_eV": {"r²SCAN": 0.05}}, {"form": "D", "Ti": {"neighbours_A": {"Cu": [2.56, 2.56, 2.57, 2.57, 2.57, 2.57, 2.57, 2.57, 2.57, 2.57, 2.57, 2.57]}, "next_atom_beyond_those_A": 3.56, "Voronoi_volume_A3": 12.0, "from_the_nearest_Cu_site_A": 0.01, "Bader_charge_e": 1.38, "moment_muB": 0.0}, "emptiest_Cu_site_before_it_was_emptied": {"neighbours_A": {"Cu": [2.53, 2.53, 2.53, 2.53, 2.53, 2.53, 2.53, 2.53, 2.53, 2.53, 2.53, 2.53]}, "next_atom_beyond_those_A": 3.58, "Voronoi_volume_A3": 11.4}, "nearest_atom_to_that_site_now_A": 2.49, "Ti_to_that_A": 3.58, "over_the_lowest_form_eV": {"r²SCAN": 0.07}}], "lowest_form_over_the_lowest_state_of_Ti_here_eV": {"r²SCAN": 1.14, "PBEsol": 1.23, "RPBE": 0.98}, "main_hops": [{"hop": 1, "between_forms": ["B", "B"], "atoms_that_move_A": [["Ti", 2.19]], "Ti_at_the_top": {"neighbours_A": {"Cu": [2.41, 2.41, 2.41, 2.41, 2.75, 2.75, 2.75, 2.76]}, "next_atom_beyond_those_A": 3.28, "Voronoi_volume_A3": 14.9, "Bader_charge_e": 1.4, "moment_muB": 0.33}, "top_over_its_two_ends_eV": {"r²SCAN": [0.57, 0.57]}, "top_over_the_lowest_form_eV": {"r²SCAN": 0.57}}, {"hop": 2, "between_forms": ["D", "B"], "atoms_that_move_A": [["Cu", 2.42]], "Cu_at_the_top": {"neighbours_A": {"Cu": [2.33, 2.33, 2.35, 2.35, 2.67, 2.74, 2.76], "Ti": [2.69]}, "next_atom_beyond_those_A": 3.25, "Voronoi_volume_A3": 14.4, "Bader_charge_e": -0.02, "moment_muB": 0.0}, "top_over_its_two_ends_eV": {"r²SCAN": [0.67, 0.73]}, "top_over_the_lowest_form_eV": {"r²SCAN": 0.74}}], "lowest_route_in_any_direction": {"hops_in_a_repeat": 5, "repeat_A": 2.53, "highest_hop": 2, "migration_barrier_eV": {"r²SCAN": 0.74, "PBEsol": 0.74, "RPBE": 0.63}}}, {"defect": "Ti as an interstitial, or on a site beside an interstitial Cu atom", "not_calculated": "The learned potential put this defect's forms, and any routes that it found, over 1 eV above another's."}], "at_the_boundary": [{"defect": "Ti on a site", "searched": {"PET-MAD": {"starts": 15, "forms": 3}, "r²SCAN": {"forms": 3}}, "forms": [{"form": "A", "Ti": {"height_A": 2.05, "neighbours_A": {"Cu": [2.56, 2.56, 2.56, 2.56, 2.56, 2.57, 2.57, 2.57, 2.58, 2.58, 2.58, 2.58]}, "next_atom_beyond_those_A": 3.56, "Voronoi_volume_A3": 12.0, "from_the_nearest_Cu_site_A": 0.02, "Bader_charge_e": 1.39, "moment_muB": -0.0}, "over_the_lowest_form_eV": {"r²SCAN": 0.0}}, {"form": "B", "Ti": {"height_A": 0.0, "neighbours_A": {"Cu": [2.56, 2.56, 2.56, 2.56, 2.57, 2.57, 2.58, 2.58, 2.58, 2.58, 2.58, 2.58]}, "next_atom_beyond_those_A": 3.56, "Voronoi_volume_A3": 12.0, "from_the_nearest_Cu_site_A": 0.02, "Bader_charge_e": 1.39, "moment_muB": -0.0}, "over_the_lowest_form_eV": {"r²SCAN": 0.04}}], "lowest_form_over_the_lowest_state_of_Ti_here_eV": {"r²SCAN": 0.0, "PBEsol": 0.0, "RPBE": 0.0}}, {"defect": "Ti in place of Cu, with one Cu vacancy", "searched": {"PET-MAD": {"starts": 59, "forms": 29, "paths": 126}, "r²SCAN": {"forms": 21, "paths": 3, "further_tops_looked_at": 17}}, "forms": [{"form": "A", "Ti": {"height_A": 2.06, "neighbours_A": {"Cu": [2.56, 2.57, 2.57, 2.57, 2.57, 2.57, 2.57, 2.58, 2.58, 2.6, 2.6, 2.61]}, "next_atom_beyond_those_A": 3.56, "Voronoi_volume_A3": 12.1, "from_the_nearest_Cu_site_A": 0.01, "Bader_charge_e": 1.39, "moment_muB": -0.0}, "emptiest_Cu_site_before_it_was_emptied": {"height_A": 2.07, "neighbours_A": {"Cu": [2.53, 2.53, 2.53, 2.53, 2.53, 2.53, 2.53, 2.53, 2.53, 2.53, 2.53, 2.53]}, "next_atom_beyond_those_A": 3.57, "Voronoi_volume_A3": 11.4}, "nearest_atom_to_that_site_now_A": 2.45, "Ti_to_that_A": 5.05, "over_the_lowest_form_eV": {"r²SCAN": 0.0}}, {"form": "B", "Ti": {"height_A": 4.13, "neighbours_A": {"Cu": [2.56, 2.56, 2.57, 2.57, 2.57, 2.57, 2.57, 2.57, 2.57, 2.6, 2.6, 2.6]}, "next_atom_beyond_those_A": 3.56, "Voronoi_volume_A3": 12.1, "from_the_nearest_Cu_site_A": 0.01, "Bader_charge_e": 1.39, "moment_muB": -0.0}, "emptiest_Cu_site_before_it_was_emptied": {"height_A": 4.13, "neighbours_A": {"Cu": [2.53, 2.53, 2.53, 2.53, 2.53, 2.53, 2.53, 2.53, 2.53, 2.53, 2.53, 2.53]}, "next_atom_beyond_those_A": 3.57, "Voronoi_volume_A3": 11.4}, "nearest_atom_to_that_site_now_A": 2.45, "Ti_to_that_A": 5.05, "over_the_lowest_form_eV": {"r²SCAN": 0.02}}, {"form": "C", "Ti": {"height_A": 2.06, "neighbours_A": {"Cu": [2.52, 2.52, 2.52, 2.53, 2.56, 2.56, 2.63, 2.63, 2.63, 2.64, 2.67]}, "next_atom_beyond_those_A": 3.39, "Voronoi_volume_A3": 13.3, "from_the_nearest_Cu_site_A": 0.16, "Bader_charge_e": 1.39, "moment_muB": -0.0}, "emptiest_Cu_site_before_it_was_emptied": {"height_A": 2.07, "neighbours_A": {"Cu": [2.53, 2.53, 2.53, 2.53, 2.53, 2.53, 2.53, 2.53, 2.53, 2.53, 2.53, 2.53]}, "next_atom_beyond_those_A": 3.57, "Voronoi_volume_A3": 11.4}, "nearest_atom_to_that_site_now_A": 2.37, "Ti_to_that_A": 2.37, "over_the_lowest_form_eV": {"r²SCAN": 0.03}}, {"form": "D", "Ti": {"height_A": 0.0, "neighbours_A": {"Cu": [2.51, 2.52, 2.53, 2.53, 2.56, 2.57, 2.64, 2.64, 2.64, 2.64, 2.68]}, "next_atom_beyond_those_A": 3.37, "Voronoi_volume_A3": 13.4, "from_the_nearest_Cu_site_A": 0.17, "Bader_charge_e": 1.4, "moment_muB": 0.0}, "emptiest_Cu_site_before_it_was_emptied": {"height_A": 0.0, "neighbours_A": {"Cu": [2.53, 2.53, 2.53, 2.53, 2.53, 2.53, 2.53, 2.53, 2.53, 2.53, 2.53, 2.53]}, "next_atom_beyond_those_A": 3.58, "Voronoi_volume_A3": 11.4}, "nearest_atom_to_that_site_now_A": 2.36, "Ti_to_that_A": 2.36, "over_the_lowest_form_eV": {"r²SCAN": 0.05}}, {"form": "E", "Ti": {"height_A": 0.0, "neighbours_A": {"Cu": [2.56, 2.56, 2.56, 2.57, 2.57, 2.57, 2.57, 2.57, 2.57, 2.58, 2.58, 2.58]}, "next_atom_beyond_those_A": 3.54, "Voronoi_volume_A3": 12.0, "from_the_nearest_Cu_site_A": 0.02, "Bader_charge_e": 1.39, "moment_muB": -0.0}, "emptiest_Cu_site_before_it_was_emptied": {"height_A": 2.07, "neighbours_A": {"Cu": [2.53, 2.53, 2.53, 2.53, 2.53, 2.53, 2.53, 2.53, 2.53, 2.53, 2.53, 2.53]}, "next_atom_beyond_those_A": 3.57, "Voronoi_volume_A3": 11.4}, "nearest_atom_to_that_site_now_A": 2.48, "Ti_to_that_A": 3.58, "over_the_lowest_form_eV": {"r²SCAN": 0.14}}], "lowest_form_over_the_lowest_state_of_Ti_here_eV": {"r²SCAN": 1.09, "PBEsol": 1.18, "RPBE": 0.95}, "main_hops": [{"hop": 1, "between_forms": ["D", "D"], "atoms_that_move_A": [["Ti", 2.19]], "Ti_at_the_top": {"height_A": 0.0, "neighbours_A": {"Cu": [2.34, 2.42, 2.42, 2.44, 2.71, 2.71, 2.72, 2.72]}, "next_atom_beyond_those_A": 3.18, "Voronoi_volume_A3": 14.8, "Bader_charge_e": 1.4, "moment_muB": -0.0}, "top_over_its_two_ends_eV": {"r²SCAN": [0.55, 0.55]}, "top_over_the_lowest_form_eV": {"r²SCAN": 0.6}}, {"hop": 2, "between_forms": ["one that isn't listed", "D"], "atoms_that_move_A": [["Cu", 2.45]], "Cu_at_the_top": {"height_A": 0.0, "neighbours_A": {"Cu": [2.26, 2.37, 2.37, 2.38, 2.63, 2.64, 2.76, 2.76]}, "next_atom_beyond_those_A": 3.09, "Voronoi_volume_A3": 14.2, "Bader_charge_e": 0.04, "moment_muB": -0.0}, "top_over_the_lowest_form_eV": {"r²SCAN": 0.7}}, {"hop": 3, "between_forms": ["D", "E"], "atoms_that_move_A": [["Cu", 2.43]], "Cu_at_the_top": {"height_A": 0.97, "neighbours_A": {"Cu": [2.33, 2.35, 2.35, 2.37]}, "next_atom_beyond_those_A": 2.65, "Voronoi_volume_A3": 14.4, "Bader_charge_e": -0.02, "moment_muB": 0.0}, "top_over_its_two_ends_eV": {"r²SCAN": [0.69, 0.6]}, "top_over_the_lowest_form_eV": {"r²SCAN": 0.74}}], "lowest_route_along_[1-10]": {"hops_in_a_repeat": 6, "repeat_A": {"[1-10]": 1.27, "[11-2]": 2.19}, "highest_hop": 3, "migration_barrier_eV": {"r²SCAN": 0.74, "PBEsol": 0.75, "RPBE": 0.62}}, "lowest_route_along_[11-2]": {"hops_in_a_repeat": 6, "repeat_A": {"[1-10]": 1.27, "[11-2]": 2.19}, "highest_hop": 3, "migration_barrier_eV": {"r²SCAN": 0.74, "PBEsol": 0.75, "RPBE": 0.62}}}, {"defect": "Ti as an interstitial, or on a site beside an interstitial Cu atom", "not_calculated": "The learned potential put this defect's forms, and any routes that it found, over 1 eV above another's."}], "result": {"in the perfect crystal": {"carried_in_r²SCAN_by": "Ti in place of Cu, with one Cu vacancy", "activation_energy_eV": {"r²SCAN": 1.87, "PBEsol": 1.97, "RPBE": 1.62}}, "along [1-10]": {"carried_in_r²SCAN_by": "Ti in place of Cu, with one Cu vacancy", "activation_energy_eV": {"r²SCAN": 1.83, "PBEsol": 1.93, "RPBE": 1.57}}, "along [11-2]": {"carried_in_r²SCAN_by": "Ti in place of Cu, with one Cu vacancy", "activation_energy_eV": {"r²SCAN": 1.83, "PBEsol": 1.93, "RPBE": 1.57}}, "segregation_energy_eV_negative_if_bound": {"r²SCAN": 0.02, "PBEsol": 0.02, "RPBE": 0.01}, "easiest_top_over_the_lowest_state_in_the_perfect_crystal_eV": {"r²SCAN": 1.84, "PBEsol": 1.95, "RPBE": 1.58}, "easiest_direction_less_the_perfect_crystal_eV": {"r²SCAN": -0.04, "PBEsol": -0.04, "RPBE": -0.04}, "agreement": "In r²SCAN, PBEsol and RPBE the difference is within 0.05 eV of zero.", "with_the_segregation_energy_counted": {"about": "That difference plus the segregation energy is the change in the activation energy of the flux of Ti, while it's dilute and in equilibrium with the perfect crystal. A strongly bound one soon fills its sites, and then gains less.", "easiest_direction_less_the_perfect_crystal_eV": {"r²SCAN": -0.03, "PBEsol": -0.03, "RPBE": -0.04}, "agreement": "In r²SCAN, PBEsol and RPBE the difference is within 0.05 eV of zero."}, "log10_rates": {"about": "The common logarithm of (kT/h) exp(−E/kT), per second, with that activation energy as E. The prefactor is assumed, and entropies and correlation are left out, so it may be off by a few powers of ten.", "at_100_C": {"easiest direction": {"r²SCAN": -11.8, "PBEsol": -13.2, "RPBE": -8.3, "spread": 4.9}, "perfect crystal": {"r²SCAN": -12.4, "PBEsol": -13.7, "RPBE": -9.0, "spread": 4.7}}, "at_400_C": {"easiest direction": {"r²SCAN": -0.6, "PBEsol": -1.3, "RPBE": 1.4, "spread": 2.7}, "perfect crystal": {"r²SCAN": -0.9, "PBEsol": -1.6, "RPBE": 1.0, "spread": 2.6}}}}, "structures": {"of": "Ti in place of Cu, with one Cu vacancy, at the boundary, relaxed in r²SCAN", "cell_A": [[7.5851, -4.3793, 0.0], [7.5851, 4.3793, 0.0], [0.0, 0.0, 24.7719]], "boundary_at_z_A": 12.39, "symbols": "Cu Cu Cu Cu Cu Cu Cu Cu Cu Cu Cu Cu Cu Cu Cu Cu Cu Cu Cu Cu Cu Cu Cu Cu Cu Cu Cu Cu Cu Cu Cu Cu Cu Cu Cu Cu Cu Cu Cu Cu Cu Cu Cu Cu Cu Cu Cu Cu Cu Cu Cu Cu Cu Cu Cu Cu Cu Cu Cu Cu Cu Cu Cu Cu Cu Cu Cu Cu Cu Cu Cu Cu Cu Cu Cu Cu Cu Cu Cu Cu Cu Cu Cu Cu Cu Cu Cu Cu Cu Cu Cu Cu Cu Cu Cu Cu Cu Cu Cu Cu Cu Cu Cu Cu Cu Cu Cu Cu Cu Cu Cu Cu Cu Cu Cu Cu Cu Cu Cu Cu Cu Cu Cu Cu Cu Cu Cu Cu Cu Cu Cu Cu Cu Cu Cu Cu Cu Cu Cu Cu Cu Cu Ti", "lowest_form_A": [[1.26, 0.0, 0.0], [3.79, -0.0, 0.0], [5.06, 2.19, 0.0], [5.06, -2.19, 0.0], [6.32, -0.0, 0.0], [7.58, 2.19, 0.0], [7.58, -2.19, 0.0], [8.85, 0.0, 0.0], [10.11, 2.19, 0.0], [10.11, -2.19, 0.0], [11.38, -0.0, 0.0], [13.91, -0.0, 0.0], [1.26, 1.46, 2.07], [2.53, 0.73, 4.12], [1.26, 0.01, 6.18], [1.24, 1.48, 8.23], [1.22, -0.01, 12.42], [2.52, 0.73, 14.46], [1.26, 1.46, 16.52], [1.26, 0.0, 18.58], [2.52, 0.73, 20.64], [1.26, 1.46, 22.71], [3.79, 1.46, 2.07], [5.06, 0.73, 4.13], [3.78, 0.0, 6.18], [3.81, 1.47, 8.23], [5.12, 0.74, 10.32], [3.81, -0.01, 12.42], [5.06, 0.74, 14.47], [3.79, 1.46, 16.52], [3.79, 0.0, 18.58], [5.05, 0.73, 20.65], [3.79, 1.46, 22.71], [5.06, 3.65, 2.07], [6.33, 2.92, 4.12], [5.07, 2.2, 6.18], [5.07, 3.66, 8.26], [6.32, 2.9, 10.32], [5.04, 2.18, 12.39], [6.32, 2.92, 14.45], [5.06, 3.65, 16.52], [5.05, 2.19, 18.58], [6.32, 2.92, 20.65], [5.05, 3.65, 22.71], [5.05, -0.73, 2.06], [6.31, -1.45, 4.12], [5.04, -2.18, 6.19], [5.04, -0.72, 8.27], [6.32, -1.43, 10.32], [5.06, -2.19, 12.39], [6.31, -1.45, 14.45], [5.05, -0.73, 16.52], [5.05, -2.18, 18.58], [6.32, -1.46, 20.65], [5.05, -0.73, 22.71], [6.32, 1.46, 2.07], [7.58, 0.73, 4.14], [6.31, 0.01, 6.2], [6.34, 1.46, 8.27], [6.33, 0.0, 12.37], [7.58, 0.73, 14.44], [6.32, 1.46, 16.52], [6.31, 0.0, 18.58], [7.58, 0.73, 20.64], [6.32, 1.46, 22.71], [7.59, 3.65, 2.06], [8.85, 2.92, 4.13], [7.58, 2.19, 6.2], [7.59, 3.66, 8.26], [8.8, 2.86, 10.32], [7.56, 2.18, 12.37], [8.84, 2.91, 14.47], [7.58, 3.65, 16.52], [7.58, 2.19, 18.58], [8.85, 2.92, 20.64], [7.58, 3.65, 22.71], [7.58, -0.73, 2.07], [8.85, -1.46, 4.13], [7.56, -2.18, 6.18], [7.56, -0.7, 8.28], [8.8, -1.39, 10.32], [7.59, -2.18, 12.39], [8.84, -1.45, 14.47], [7.58, -0.72, 16.52], [7.58, -2.19, 18.58], [8.85, -1.46, 20.65], [7.58, -0.73, 22.71], [8.85, 1.46, 2.07], [10.11, 0.72, 4.12], [8.84, -0.0, 6.2], [8.83, 1.44, 8.28], [10.08, 0.73, 10.32], [8.83, 0.03, 12.37], [10.1, 0.73, 14.45], [8.84, 1.46, 16.52], [8.85, 0.0, 18.58], [10.11, 0.73, 20.65], [8.85, 1.46, 22.71], [10.11, 3.65, 2.07], [11.37, 2.92, 4.13], [10.11, 2.17, 6.18], [10.1, 3.62, 8.23], [11.39, 2.89, 10.32], [10.1, 2.21, 12.39], [11.37, 2.91, 14.47], [10.11, 3.65, 16.52], [10.11, 2.19, 18.58], [11.37, 2.92, 20.65], [10.11, 3.65, 22.71], [10.11, -0.73, 2.06], [11.38, -1.46, 4.13], [10.11, -2.19, 6.18], [10.1, -0.74, 8.26], [11.39, -1.42, 10.32], [10.1, -2.15, 12.42], [11.38, -1.45, 14.47], [10.11, -0.73, 16.52], [10.11, -2.19, 18.58], [11.37, -1.46, 20.65], [10.11, -0.73, 22.71], [11.38, 1.46, 2.06], [12.64, 0.73, 4.13], [11.38, -0.01, 6.2], [11.36, 1.45, 8.25], [12.64, 0.74, 10.32], [11.36, 0.02, 12.39], [12.64, 0.73, 14.45], [11.37, 1.46, 16.52], [11.37, 0.0, 18.58], [12.64, 0.73, 20.64], [11.38, 1.46, 22.71], [13.9, 1.46, 2.07], [15.17, 0.73, 4.13], [13.91, 0.01, 6.19], [13.89, 1.48, 8.26], [15.13, 0.74, 10.32], [13.88, -0.01, 12.39], [15.16, 0.74, 14.47], [13.9, 1.47, 16.52], [13.9, 0.0, 18.58], [15.17, 0.73, 20.65], [13.9, 1.46, 22.7], [2.52, 0.74, 10.33]], "top_of_the_easiest_route_A": [[1.26, 0.0, 0.0], [3.79, 0.0, 0.0], [5.06, 2.19, 0.0], [5.06, -2.19, 0.0], [6.32, 0.0, 0.0], [7.58, 2.19, 0.0], [7.58, -2.19, 0.0], [8.85, 0.0, 0.0], [10.11, 2.19, 0.0], [10.11, -2.19, 0.0], [11.38, 0.0, 0.0], [13.91, 0.0, 0.0], [1.26, 1.45, 2.06], [2.52, 0.72, 4.13], [1.25, -0.02, 6.18], [1.24, 1.43, 8.23], [2.53, 0.73, 10.26], [2.51, 0.86, 14.57], [1.25, 1.51, 16.57], [1.27, 0.03, 18.6], [2.53, 0.75, 20.65], [1.27, 1.47, 22.71], [3.79, 1.45, 2.06], [5.05, 0.72, 4.13], [3.78, -0.02, 6.19], [3.8, 1.44, 8.23], [5.02, 0.7, 10.34], [5.11, 0.86, 14.55], [3.81, 1.52, 16.58], [3.8, 0.03, 18.58], [5.06, 0.75, 20.65], [3.79, 1.47, 22.71], [5.05, 3.64, 2.07], [6.31, 2.91, 4.12], [5.05, 2.17, 6.18], [5.04, 3.62, 8.24], [6.3, 2.88, 10.32], [5.03, 2.13, 12.41], [6.38, 2.97, 14.46], [5.08, 3.7, 16.51], [5.07, 2.24, 18.61], [6.33, 2.94, 20.66], [5.06, 3.66, 22.71], [5.05, -0.74, 2.07], [6.31, -1.47, 4.13], [5.04, -2.2, 6.19], [5.03, -0.76, 8.28], [6.29, -1.48, 10.3], [5.1, -2.33, 12.32], [6.23, -1.42, 14.45], [5.04, -0.69, 16.51], [5.05, -2.16, 18.57], [6.32, -1.44, 20.64], [5.06, -0.72, 22.7], [6.32, 1.45, 2.07], [7.58, 0.72, 4.12], [6.3, -0.02, 6.2], [6.31, 1.43, 8.26], [7.55, 0.68, 10.33], [6.2, -0.05, 12.41], [7.59, 0.75, 14.46], [6.35, 1.52, 16.56], [6.32, 0.03, 18.59], [7.59, 0.75, 20.65], [6.32, 1.47, 22.71], [7.58, 3.64, 2.06], [8.84, 2.9, 4.13], [7.57, 2.17, 6.19], [7.56, 3.62, 8.24], [8.82, 2.87, 10.27], [7.55, 2.12, 12.39], [8.97, 2.93, 14.48], [7.62, 3.68, 16.52], [7.6, 2.22, 18.6], [8.86, 2.94, 20.65], [7.59, 3.66, 22.71], [7.58, -0.74, 2.07], [8.84, -1.48, 4.12], [7.57, -2.21, 6.18], [7.57, -0.76, 8.25], [8.83, -1.52, 10.32], [7.56, -2.21, 12.4], [8.81, -1.43, 14.46], [7.56, -0.7, 16.52], [7.58, -2.16, 18.6], [8.85, -1.44, 20.66], [7.58, -0.72, 22.71], [8.84, 1.45, 2.06], [10.1, 0.72, 4.12], [8.84, -0.03, 6.18], [8.82, 1.41, 8.23], [10.09, 0.67, 10.29], [8.79, -0.06, 12.38], [10.12, 0.74, 14.45], [8.86, 1.48, 16.53], [8.84, 0.02, 18.59], [10.11, 0.75, 20.64], [8.85, 1.47, 22.71], [10.11, 3.64, 2.07], [11.37, 2.91, 4.13], [10.1, 2.17, 6.19], [10.1, 3.62, 8.26], [11.33, 2.93, 10.41], [10.05, 2.01, 12.34], [11.39, 3.69, 13.35], [10.14, 3.69, 16.52], [10.12, 2.22, 18.57], [11.38, 2.94, 20.64], [10.12, 3.66, 22.71], [10.11, -0.74, 2.07], [11.37, -1.47, 4.12], [10.1, -2.21, 6.18], [10.1, -0.76, 8.24], [11.38, -1.5, 10.31], [10.14, -2.19, 12.4], [11.4, -1.41, 14.47], [10.11, -0.69, 16.52], [10.12, -2.15, 18.6], [11.38, -1.44, 20.65], [10.11, -0.72, 22.71], [11.37, 1.45, 2.07], [12.63, 0.72, 4.12], [11.36, -0.02, 6.19], [11.36, 1.44, 8.26], [12.62, 0.69, 10.28], [11.38, -0.05, 12.37], [12.63, 0.77, 14.44], [11.38, 1.51, 16.48], [11.38, 0.03, 18.58], [12.65, 0.75, 20.64], [11.38, 1.47, 22.7], [13.9, 1.45, 2.06], [15.16, 0.72, 4.12], [13.89, -0.02, 6.18], [13.88, 1.44, 8.23], [15.14, 0.7, 10.29], [13.92, -0.06, 12.38], [15.16, 0.77, 14.48], [13.89, 1.5, 16.52], [13.92, 0.03, 18.58], [15.18, 0.75, 20.65], [13.91, 1.47, 22.71], [1.39, -0.04, 12.38]]}, "run_times": ["search for forms and paths on the learned potential PET-MAD, 15 runs (107 to 144 atoms): 2 to 3,021 s each on 8 vCPUs (AMD EPYC, Intel Xeon).", "search for forms and paths on the learned potential PET-MAD, 2 runs (143 to 145 atoms): 340 to 8,272 s each on 16 vCPUs (AMD EPYC).", "force constants on the learned potential PET-MAD, from which DFT's optimiser starts, 15 runs (143 to 144 atoms): 38 to 192 s each on 8 vCPUs (AMD EPYC, Intel Xeon).", "r²SCAN relaxations of forms, paths and saddles in the DFT code, 16 runs (143 to 144 atoms): 15 to 82 s each on one H100.", "r²SCAN single point, with a search for lower electronic states, in the DFT code, 16 runs (107 to 144 atoms): 27 to 56 s each on one H100.", "PBEsol stresses of the perfect crystal, for its lattice, in the DFT code (1 atoms): 4 s on 16 vCPUs (AMD EPYC).", "PBEsol single point, with a search for lower electronic states, in the DFT code, 10 runs (107 to 144 atoms): 21 to 33 s each on one H100.", "RPBE stresses of the perfect crystal, for its lattice, in the DFT code (1 atoms): 5 s on 16 vCPUs (AMD EPYC).", "RPBE single point, with a search for lower electronic states, in the DFT code, 10 runs (107 to 144 atoms): 21 to 33 s each on one H100.", "r²SCAN single point, with a search for lower electronic states, in the DFT code, 3 runs (108 to 144 atoms): 371 to 880 s each on 16 vCPUs (AMD EPYC, Intel Xeon 6975P-C).", "PBEsol single point, with a search for lower electronic states, in the DFT code (144 atoms): 567 s on 16 vCPUs (AMD EPYC).", "RPBE single point, with a search for lower electronic states, in the DFT code (144 atoms): 441 s on 16 vCPUs (AMD EPYC).", "r²SCAN relaxations of forms, paths and saddles in the DFT code, 12 runs (107 to 108 atoms): 187 to 1,778 s each on 8 vCPUs (AMD EPYC, AMD EPYC 9755).", "PBEsol single point, with a search for lower electronic states, in the DFT code (108 atoms): 311 s on 8 vCPUs (AMD EPYC).", "RPBE single point, with a search for lower electronic states, in the DFT code (108 atoms): 339 s on 8 vCPUs (AMD EPYC)."]}